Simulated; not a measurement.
{"formula": "YNi4In8", "space_group": "I4/mmm", "property": "Bader charges", "method": {"name": "r²SCAN, with Bader's analysis of the density", "program": "our DFT code", "known_error": "In our tests on over 100 crystals, our DFT code's and VASP's mean charges of an element differed by 0.01 e in the median, and by about 0.3 e at most, in perchlorates, where our DFT code's match a calculation with all the electrons."}, "notes": ["A Bader charge is not an oxidation state: in a salt it's usually smaller, and in an alloy it also counts how the atoms share the space.", "Our own script averages the atoms' charges, and gives any maximum of the density on a bond between two like atoms of a non-metal or metalloid to those atoms.", "Electrons between the atoms, as in an electride, count as an atom's unless the density has a maximum there."], "values": {"mean_charges_e": {"Y": 1.57, "Ni": -0.4, "In": 0.01}, "mean_basin_volumes_Å3": {"Y": 17.0, "Ni": 15.0, "In": 20.4}}, "structure": {"cell": {"a": 9.275, "c": 5.597}, "sites": [["Y", "2a", 0, 0, 0], ["Ni", "8f", 0.25, 0.25, 0.25], ["In", "8i", 0.3328, 0, 0], ["In", "8j", 0.2781, 0.5, 0]], "relaxed_in": "r²SCAN", "starting_structure": "a guess, made by putting other elements into a known structure and scaling its cell"}, "ground_state": {"method": "r²SCAN", "program": "our DFT code", "energy_above_hull_meV_per_atom": 106, "magnetic_order": "none"}, "run_times": {"this_property": ["Our DFT code, r²SCAN single point with Bader charges (13 atoms, 360 k-points): 54 s on 4 vCPUs (Intel Xeon)."]}}